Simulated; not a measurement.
{"series": "Diffusion of the Ta vacancy along grain boundaries of TaN (WC type)", "what_changes": "the boundary", "about": "These values are gathered from the members' own records, and the series may have further members that aren't given here. A pair of members is compared in the methods that have both. The methods disagree on it if two put it in opposite orders, each by more than any stated margin, and it's otherwise too close to tell if one is within that margin. Signs are counted likewise. A percentage is null where the mean size is within the margin. Agreement between methods doesn't show that they're right.", "quantities": [{"quantity": "migration barrier in the easiest direction, in eV", "methods_and_checks": ["r²SCAN forms and saddles in the DFT code, from a learned potential's search, with the other methods as single points on those structures, scaled to their own lattices. They're at 0 K, with one defect in a small periodic cell. Each migration barrier counts from the lowest state in its own cell, so a boundary that binds the mover can have a higher one than the crystal and still carry more. A migration barrier leaves out the cost of forming the defect. No antisites were sought. Too few measurements could be compared to pass or fail our migration barriers in conducting compounds. The mean error of r²SCAN was 1.56 eV for 3 loosely measured activation energies of guests in films of TiN (205% of their size, with all of ours too high). Such measurements disagree widely, and a film may have open gaps between its grains."], "members": [{"member": "(0001) twin boundary", "r²SCAN": 3.79, "PBEsol": 3.73, "RPBE": 3.52}, {"member": "(10-12) twin boundary", "note": "For the Ta vacancy, at the boundary: it probably lies lower just beyond the searched zone, so it may not stay at the boundary.", "r²SCAN": 2.5, "PBEsol": 2.42, "RPBE": 2.33}, {"member": "(10-11) twin boundary", "r²SCAN": 2.22, "PBEsol": 2.08, "RPBE": 2.0}, {"member": "Σ7 (21-30) twin boundary", "r²SCAN": 1.6, "PBEsol": 1.23, "RPBE": 1.67}, {"member": "Σ13 (31-40) twin boundary", "r²SCAN": 1.15, "PBEsol": 1.11, "RPBE": 1.03}, {"member": "(10-13) twin boundary", "r²SCAN": 2.41, "PBEsol": 2.41, "RPBE": 2.13}, {"member": "(11-21) twin boundary", "r²SCAN": 2.39, "PBEsol": 2.47, "RPBE": 2.1}, {"member": "(11-22) twin boundary", "note": "For the Ta vacancy, at the boundary: it probably lies lower just beyond the searched zone, so it may not stay at the boundary.", "r²SCAN": 1.73, "PBEsol": 1.71, "RPBE": 1.57}], "agreement": {"margin": 0.05, "all methods": {"on_each_member's_sign": {"agree": 8, "disagree": 0}, "on_each_pair's_order": {"agree": 24, "disagree": 1, "too_close_to_tell": 3}}, "PBEsol against r²SCAN": {"on_each_member's_sign": {"agree": 8, "disagree": 0}, "on_each_pair's_order": {"agree": 25, "disagree": 0, "too_close_to_tell": 3}, "mean_difference": -0.0788, "mean_absolute_difference_as_percent_of_the_mean_size": 4.4, "mean_absolute_difference_in_changes_between_members_as_percent_of_their_mean_size": 16.1}, "RPBE against r²SCAN": {"on_each_member's_sign": {"agree": 8, "disagree": 0}, "on_each_pair's_order": {"agree": 26, "disagree": 1, "too_close_to_tell": 1}, "mean_difference": -0.18, "mean_absolute_difference_as_percent_of_the_mean_size": 8.9, "mean_absolute_difference_in_changes_between_members_as_percent_of_their_mean_size": 14.7}}}, {"quantity": "segregation energy of the lowest state, in eV (negative where it's bound)", "methods_and_checks": ["r²SCAN forms and saddles in the DFT code, from a learned potential's search, with the other methods as single points on those structures, scaled to their own lattices. They're at 0 K, with one defect in a small periodic cell. Each migration barrier counts from the lowest state in its own cell, so a boundary that binds the mover can have a higher one than the crystal and still carry more. A migration barrier leaves out the cost of forming the defect. No antisites were sought. Too few measurements could be compared to pass or fail our migration barriers in conducting compounds. The mean error of r²SCAN was 1.56 eV for 3 loosely measured activation energies of guests in films of TiN (205% of their size, with all of ours too high). Such measurements disagree widely, and a film may have open gaps between its grains."], "members": [{"member": "(0001) twin boundary", "r²SCAN": -1.0, "PBEsol": -1.1, "RPBE": -1.05}, {"member": "(10-12) twin boundary", "note": "For the Ta vacancy, at the boundary: it probably lies lower just beyond the searched zone, so it may not stay at the boundary. ", "r²SCAN": -0.66, "PBEsol": -0.34, "RPBE": -0.46}, {"member": "(10-11) twin boundary", "r²SCAN": -1.08, "PBEsol": -1.03, "RPBE": -1.06}, {"member": "Σ7 (21-30) twin boundary", "r²SCAN": -0.03, "PBEsol": 0.15, "RPBE": 0.04}, {"member": "Σ13 (31-40) twin boundary", "r²SCAN": -1.09, "PBEsol": -0.91, "RPBE": -0.91}, {"member": "(10-13) twin boundary", "r²SCAN": -1.29, "PBEsol": -1.32, "RPBE": -1.06}, {"member": "(11-21) twin boundary", "r²SCAN": -1.05, "PBEsol": -1.03, "RPBE": -0.94}, {"member": "(11-22) twin boundary", "note": "For the Ta vacancy, at the boundary: it probably lies lower just beyond the searched zone, so it may not stay at the boundary.", "r²SCAN": -1.37, "PBEsol": -1.18, "RPBE": -1.26}], "agreement": {"margin": 0.05, "all methods": {"on_each_member's_sign": {"agree": 7, "disagree": 0, "too_close_to_tell": 1}, "on_each_pair's_order": {"agree": 19, "disagree": 3, "too_close_to_tell": 6}}, "PBEsol against r²SCAN": {"on_each_member's_sign": {"agree": 7, "disagree": 0, "too_close_to_tell": 1}, "on_each_pair's_order": {"agree": 21, "disagree": 3, "too_close_to_tell": 4}, "mean_difference": 0.101, "mean_absolute_difference_as_percent_of_the_mean_size": 14.1, "mean_absolute_difference_in_changes_between_members_as_percent_of_their_mean_size": 36.2}, "RPBE against r²SCAN": {"on_each_member's_sign": {"agree": 7, "disagree": 0, "too_close_to_tell": 1}, "on_each_pair's_order": {"agree": 20, "disagree": 1, "too_close_to_tell": 7}, "mean_difference": 0.109, "mean_absolute_difference_as_percent_of_the_mean_size": 12.8, "mean_absolute_difference_in_changes_between_members_as_percent_of_their_mean_size": 24.9}}}, {"quantity": "migration barrier in the easiest direction less the perfect crystal's, in eV", "methods_and_checks": ["r²SCAN forms and saddles in the DFT code, from a learned potential's search, with the other methods as single points on those structures, scaled to their own lattices. They're at 0 K, with one defect in a small periodic cell. Each migration barrier counts from the lowest state in its own cell, so a boundary that binds the mover can have a higher one than the crystal and still carry more. A migration barrier leaves out the cost of forming the defect. No antisites were sought. Too few measurements could be compared to pass or fail our migration barriers in conducting compounds. The mean error of r²SCAN was 1.56 eV for 3 loosely measured activation energies of guests in films of TiN (205% of their size, with all of ours too high). Such measurements disagree widely, and a film may have open gaps between its grains."], "members": [{"member": "(0001) twin boundary", "r²SCAN": 1.73, "PBEsol": 1.85, "RPBE": 1.81}, {"member": "(10-12) twin boundary", "note": "For the Ta vacancy, at the boundary: it probably lies lower just beyond the searched zone, so it may not stay at the boundary. ", "r²SCAN": 0.45, "PBEsol": 0.55, "RPBE": 0.62}, {"member": "(10-11) twin boundary", "r²SCAN": 0.16, "PBEsol": 0.2, "RPBE": 0.29}, {"member": "Σ7 (21-30) twin boundary", "r²SCAN": -0.45, "PBEsol": -0.65, "RPBE": -0.05}, {"member": "Σ13 (31-40) twin boundary", "r²SCAN": -0.9, "PBEsol": -0.77, "RPBE": -0.68}, {"member": "(10-13) twin boundary", "r²SCAN": 0.35, "PBEsol": 0.53, "RPBE": 0.41}, {"member": "(11-21) twin boundary", "r²SCAN": 0.34, "PBEsol": 0.6, "RPBE": 0.39}, {"member": "(11-22) twin boundary", "note": "For the Ta vacancy, at the boundary: it probably lies lower just beyond the searched zone, so it may not stay at the boundary.", "r²SCAN": -0.33, "PBEsol": -0.16, "RPBE": -0.14}], "agreement": {"margin": 0.05, "all methods": {"on_each_member's_sign": {"agree": 7, "disagree": 0, "too_close_to_tell": 1}, "on_each_pair's_order": {"agree": 24, "disagree": 1, "too_close_to_tell": 3}}, "PBEsol against r²SCAN": {"on_each_member's_sign": {"agree": 8, "disagree": 0}, "on_each_pair's_order": {"agree": 25, "disagree": 0, "too_close_to_tell": 3}, "mean_difference": 0.1, "mean_absolute_difference_as_percent_of_the_mean_size": 25.5, "mean_absolute_difference_in_changes_between_members_as_percent_of_their_mean_size": 16.5}, "RPBE against r²SCAN": {"on_each_member's_sign": {"agree": 7, "disagree": 0, "too_close_to_tell": 1}, "on_each_pair's_order": {"agree": 26, "disagree": 1, "too_close_to_tell": 1}, "mean_difference": 0.163, "mean_absolute_difference_as_percent_of_the_mean_size": 27.6, "mean_absolute_difference_in_changes_between_members_as_percent_of_their_mean_size": 14.4}}}, {"quantity": "activation energy of that mover's dilute flux in the easiest direction less the perfect crystal's, in eV (with the segregation energy counted)", "methods_and_checks": ["r²SCAN forms and saddles in the DFT code, from a learned potential's search, with the other methods as single points on those structures, scaled to their own lattices. They're at 0 K, with one defect in a small periodic cell. Each migration barrier counts from the lowest state in its own cell, so a boundary that binds the mover can have a higher one than the crystal and still carry more. A migration barrier leaves out the cost of forming the defect. No antisites were sought. Too few measurements could be compared to pass or fail our migration barriers in conducting compounds. The mean error of r²SCAN was 1.56 eV for 3 loosely measured activation energies of guests in films of TiN (205% of their size, with all of ours too high). Such measurements disagree widely, and a film may have open gaps between its grains."], "members": [{"member": "(0001) twin boundary", "r²SCAN": 0.73, "PBEsol": 0.75, "RPBE": 0.76}, {"member": "(10-12) twin boundary", "note": "For the Ta vacancy, at the boundary: it probably lies lower just beyond the searched zone, so it may not stay at the boundary. ", "r²SCAN": -0.21, "PBEsol": 0.21, "RPBE": 0.16}, {"member": "(10-11) twin boundary", "r²SCAN": -0.91, "PBEsol": -0.82, "RPBE": -0.77}, {"member": "Σ7 (21-30) twin boundary", "r²SCAN": -0.48, "PBEsol": -0.49, "RPBE": 0.0}, {"member": "Σ13 (31-40) twin boundary", "r²SCAN": -2.0, "PBEsol": -1.68, "RPBE": -1.59}, {"member": "(10-13) twin boundary", "r²SCAN": -0.94, "PBEsol": -0.78, "RPBE": -0.64}, {"member": "(11-21) twin boundary", "r²SCAN": -0.71, "PBEsol": -0.43, "RPBE": -0.55}, {"member": "(11-22) twin boundary", "note": "For the Ta vacancy, at the boundary: it probably lies lower just beyond the searched zone, so it may not stay at the boundary.", "r²SCAN": -1.7, "PBEsol": -1.34, "RPBE": -1.41}], "agreement": {"margin": 0.05, "all methods": {"on_each_member's_sign": {"agree": 6, "disagree": 1, "too_close_to_tell": 1}, "on_each_pair's_order": {"agree": 26, "disagree": 1, "too_close_to_tell": 1}}, "PBEsol against r²SCAN": {"on_each_member's_sign": {"agree": 7, "disagree": 1}, "on_each_pair's_order": {"agree": 26, "disagree": 1, "too_close_to_tell": 1}, "mean_difference": 0.205, "mean_absolute_difference_as_percent_of_the_mean_size": 21.6, "mean_absolute_difference_in_changes_between_members_as_percent_of_their_mean_size": 19.6}, "RPBE against r²SCAN": {"on_each_member's_sign": {"agree": 6, "disagree": 1, "too_close_to_tell": 1}, "on_each_pair's_order": {"agree": 27, "disagree": 0, "too_close_to_tell": 1}, "mean_difference": 0.272, "mean_absolute_difference_as_percent_of_the_mean_size": 28.4, "mean_absolute_difference_in_changes_between_members_as_percent_of_their_mean_size": 18.3}}}]}